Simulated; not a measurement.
{"series": "The ideal strength of fluorite-type crystals in biaxial tension in (1 1 1)", "what_changes": "the crystal", "about": "These values are gathered from the members' own records, and the series may have further members that aren't given here. A pair of members is compared in the methods that have both. The methods disagree on it if two put it in opposite orders, each by more than any stated margin, and it's otherwise too close to tell if one is within that margin. Signs are counted likewise. A percentage is null where the mean size is within the margin. Agreement between methods doesn't show that they're right.", "quantities": [{"quantity": "the peak stress, in GPa", "methods_and_checks": ["The ideal strength is the first peak of the true stress against the engineering strain, along a path that keeps the cell's periodicity and the symmetry that the load leaves. It is an upper bound for a crystal with no defects, and real ones usually fail far below it. Each functional followed its own path in VASP 6.6.1 (a patched build). Values of this sort haven't been checked against measurements."], "members": [{"member": "fluorite-type CoSi2", "note": "In r²SCAN the path becomes unstable at about 5.2% strain and 17.0 GPa, which is 51% of its highest stress, by a soft phonon at q = (0.5, 0.5, 0.5). Beyond that the crystal would leave this path. It may fail there, or turn into a less symmetric form that carries more, which wasn't followed.", "r2SCAN": 33.3, "PBEsol": 31.9, "RPBE": 27.9}, {"member": "fluorite-type PtAl2", "note": "In r²SCAN the path becomes unstable at about 7.1% strain and 13.5 GPa, which is 55% of its highest stress, by a soft phonon at q = (0.5, 0.5, 0.5). Beyond that the crystal would leave this path. It may fail there, or turn into a less symmetric form that carries more, which wasn't followed.", "r2SCAN": 24.5, "PBEsol": 23.1, "RPBE": 20.1}], "agreement": {"margin": 0.2, "all methods": {"on_each_member's_sign": {"agree": 2, "disagree": 0}, "on_each_pair's_order": {"agree": 1, "disagree": 0}}, "PBEsol against r2SCAN": {"on_each_member's_sign": {"agree": 2, "disagree": 0}, "on_each_pair's_order": {"agree": 1, "disagree": 0}, "mean_difference": -1.4, "mean_absolute_difference_as_percent_of_the_mean_size": 4.8, "mean_absolute_difference_in_changes_between_members_as_percent_of_their_mean_size": 0.0}, "RPBE against r2SCAN": {"on_each_member's_sign": {"agree": 2, "disagree": 0}, "on_each_pair's_order": {"agree": 1, "disagree": 0}, "mean_difference": -4.9, "mean_absolute_difference_as_percent_of_the_mean_size": 17.0, "mean_absolute_difference_in_changes_between_members_as_percent_of_their_mean_size": 11.4}}}, {"quantity": "the strain at the peak, in per cent", "methods_and_checks": ["The ideal strength is the first peak of the true stress against the engineering strain, along a path that keeps the cell's periodicity and the symmetry that the load leaves. It is an upper bound for a crystal with no defects, and real ones usually fail far below it. Each functional followed its own path in VASP 6.6.1 (a patched build). Values of this sort haven't been checked against measurements."], "members": [{"member": "fluorite-type CoSi2", "note": "In r²SCAN the path becomes unstable at about 5.2% strain and 17.0 GPa, which is 51% of its highest stress, by a soft phonon at q = (0.5, 0.5, 0.5). Beyond that the crystal would leave this path. It may fail there, or turn into a less symmetric form that carries more, which wasn't followed.", "r2SCAN": 18.0, "PBEsol": 20.0, "RPBE": 20.0}, {"member": "fluorite-type PtAl2", "note": "In r²SCAN the path becomes unstable at about 7.1% strain and 13.5 GPa, which is 55% of its highest stress, by a soft phonon at q = (0.5, 0.5, 0.5). Beyond that the crystal would leave this path. It may fail there, or turn into a less symmetric form that carries more, which wasn't followed.", "r2SCAN": 20.0, "PBEsol": 18.0, "RPBE": 18.0}], "agreement": {"margin": 2.0, "all methods": {"on_each_member's_sign": {"agree": 2, "disagree": 0}, "on_each_pair's_order": {"agree": 0, "disagree": 0, "too_close_to_tell": 1}}, "PBEsol against r2SCAN": {"on_each_member's_sign": {"agree": 2, "disagree": 0}, "on_each_pair's_order": {"agree": 0, "disagree": 0, "too_close_to_tell": 1}, "mean_difference": 0.0, "mean_absolute_difference_as_percent_of_the_mean_size": 10.5, "mean_absolute_difference_in_changes_between_members_as_percent_of_their_mean_size": null}, "RPBE against r2SCAN": {"on_each_member's_sign": {"agree": 2, "disagree": 0}, "on_each_pair's_order": {"agree": 0, "disagree": 0, "too_close_to_tell": 1}, "mean_difference": 0.0, "mean_absolute_difference_as_percent_of_the_mean_size": 10.5, "mean_absolute_difference_in_changes_between_members_as_percent_of_their_mean_size": null}}}]}